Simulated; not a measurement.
{"film": "amorphous In–Ga oxide (In:Ga = 1:2)", "defect": "an added N₂ molecule", "series": "N₂ molecules in amorphous In–Ga oxide (In:Ga = 1:2), from site to site", "method": "Plane-wave PAW DFT in our DFT code, at the one k-point (¼, ¼, ¼) and at the film's own fixed lattice. r²SCAN found the structures, with the middle of a smooth cutoff at 330 eV in the searches and then at 540 eV. HSE06, DD-PBE0 and HISS are single points at those structures, at 510 eV. DD-PBE0 has 1/ε∞ = 0.284 of exact exchange, by the film's calculated ε∞, and HISS is a double range-separated hybrid. An even number of electrons was relaxed without spin, and then tested for a lower magnetic state in r²SCAN, but not in the hybrids. \"HSE06, relaxed\" is no single point, but has each structure converged again in HSE06. At each charge DFT relaxed starting structures about the site. Where a first round of those gave a form of the wanted sort, with an even number of electrons, a learned potential proposed more. The lowest form of that sort was taken, which needn't be the lowest in the cell. Where hops were searched, it then settled, step by step, into any lower minimum that it reaches with its charge kept, either over less than 0.2 eV or, if that minimum is no hop away, by a way no higher than its lowest hop. The film wasn't annealed about it. Only whole, neutral N₂ was searched. The first starts lay within about 3.5 Å of the chosen O, and were followed wherever they relaxed to. No dispersion correction was added, which would lower a molecule's energy in the film. Its turning and rattling are treated as harmonic vibrations, which is crude in a wide void. A formation energy counts from the free molecule at rest. The edges are from a 2×2×2 mesh through Γ. Electrons that spread over more than a quarter of the atoms are the band's, and give no value. Atoms' charges and spins, lengths and harmonic wavenumbers are r²SCAN's, the last with all but the defect's own atoms held. A free energy adds the ideal gases, those atoms' modes and an O₂'s spin states, less the chosen O's three modes for each O of the film that those atoms include or replace, and no other change in the film's vibrations or edges. To see whether the glass itself had relaxed, each of r²SCAN's forms was undone and relaxed, which can miss a gain. A form one hop away wasn't, and may include one. It's the end of a hop that was recorded, and others may end lower. In, Ga and Zn count as bonded to O, F or N within 2.65, 2.35 and 2.5 Å, and to Cl within 0.35 more. Two anions are bonded within 2.1 Å, or 2.3 with Cl. A metal's count of O leaves out an added O₂. Its bond to O is broken or made if it passes that length by 0.15 Å on both sides. Coordinates are in Å from the middle of the defect's anions, or from the O that has most of a lone hole, as are a form's distances to the chosen site and to other forms. The film's change leaves out any atom that is added or taken out, with its bonds.", "film's_making": "The film is modelled by 8 cubic, periodic and stoichiometric cells of 180 atoms, with no surface and no hydrogen of their own. A learned potential cooled each from a melt, at 10 K/ps from 1,900 to 700 K, at no pressure. r²SCAN relaxed the cells to zero pressure, though a cube keeps a shear stress of about 1 GPa, and aged them: it put a vacancy (neutral, and +2) or a proton at each O, or a hydride beside each metal atom, relaxed, undid that and relaxed again, and kept any form that was over 0.04 eV lower with no O–O or metal–metal bond. A wider search can still find lower ones. A sputtered or ALD film isn't made so, and its structure may differ.", "known_errors": "At 30 sites of ten such defects in three compositions, r²SCAN's search was repeated with up to twice the starts and other random shakes. Of their 55 forms, 51 kept their energy within 0.05 eV. The other four differed by 0.3 to 0.5 eV (20 to 35% of r²SCAN's mean gap), two each way, so a search can miss a lower form. In cells four times as large, relaxed again in r²SCAN at the lower cutoff and with no new search, 55 formation energies moved by 0.13 eV, and 39 levels by 0.12 (root mean squares; both about 9% of that gap). Those of charged added O, of two holes and of two trapped electrons moved by up to 0.5. At the same structures, 16 r²SCAN levels differed in VASP by 0.04 eV, and 47 formation energies by 0.08 (root mean squares; 3 and 6% of that gap).", "lab_check": "No energy or level of this defect in an amorphous film was compared with a measurement, so those and their trends with composition are unchecked.", "cell": {"atoms": "In24 Ga48 O108", "side_Å": 13.11, "film's_density_g/cm³": 5.82}, "site": "cell 7, site 155, an O that was chosen beside its cell's widest void", "cell's_gap_eV": {"r²SCAN": 1.77, "HSE06": 2.87, "DD-PBE0": 3.91, "HISS": 3.87, "HSE06, relaxed": 2.91}, "charges": [{"charge": "0", "starting_structures": "27", "it_is": "an N₂ molecule", "bonds": ["N–N at 1.096 Å"], "its_anions": [{"atom": "N", "its_metals_(and_how_many_O_each_has)": "none", "Bader_charge_e": -0.04}, {"atom": "N", "its_metals_(and_how_many_O_each_has)": "none", "Bader_charge_e": -0.06}], "from_the_chosen_site_Å": 2.0, "film's_change": {"furthest_move": "O by 0.73 Å", "move_over_0.5_Å": "2 O", "bonds_made": "1 Ga–O"}, "atoms_within_3.5_Å_xyz": "N 0.31 -0.43 -0.14; N -0.31 0.43 0.14; O -0.41 -0.34 2.66; O 2.37 0.75 -1.11; O -2.83 -0.49 0.21; O -1.51 -0.94 -2.26; Ga 2.32 1.59 0.68; Ga -2.06 -1.95 -0.77; Ga 1.28 0.67 -2.57; O -0.35 1.54 -2.51; O -0.73 -2.89 -0.06; O 2.71 -0.22 1.30; O 1.18 1.97 2.17; O 1.16 2.96 -0.09; Ga -2.22 0.78 -2.16; In -2.38 0.35 2.11; In 3.15 -1.14 -0.64", "its_own_atoms'_wavenumbers_cm⁻¹": [2369, 319, 257, 208, 165, 113], "formation_energy_eV": {"r²SCAN": 1.21, "HSE06": 1.6, "DD-PBE0": 1.56, "HISS": 1.46, "HSE06, relaxed": 1.6}, "to_add_for_a_free_energy_eV": {"against": "1 bar of N₂"}}], "note_on_the_runs": "A run of rough relaxations has up to four, with the time of all and the steps of the longest.", "run_times": ["rough r²SCAN relaxations of a search, in our DFT code, 8 runs (180 to 182 atoms): 131 to 2,141 s each on 4 vCPUs (AMD EPYC, Intel Xeon).", "relaxations with a learned potential, and not DFT (182 atoms): 7 s on one shared H100.", "r²SCAN relaxation and single point, in our DFT code (182 atoms): 251 s on 8 vCPUs (AMD EPYC).", "single points in HSE06, DD-PBE0, HISS, with the search for lower states, in our DFT code (182 atoms): 44 s on one H100.", "HSE06 relaxation and single point, in our DFT code (182 atoms): 29 s on one H100.", "r²SCAN force constants by finite differences, in our DFT code, 2 runs (180 to 182 atoms): 246 to 502 s each on 8 vCPUs (AMD EPYC).", "the molecule N₂ in each method, with its modes, in our DFT code (2 atoms): 132 s on 8 vCPUs (AMD EPYC).", "rough r²SCAN relaxations of a search, in our DFT code (180 atoms): 8 s on one H200.", "r²SCAN relaxation and single point, in our DFT code (180 atoms): 14 s on one H200.", "single points in HSE06, DD-PBE0, HISS, with the search for lower states, in our DFT code (180 atoms): 48 s on one H200.", "HSE06 relaxation and single point, in our DFT code (180 atoms): 20 s on one H200.", "single points in r²SCAN, HSE06, DD-PBE0, HISS, with the search for lower states, in our DFT code (180 atoms): 136 s on one H200.", "single points in HSE06, with the search for lower states, in our DFT code (180 atoms): 41 s on one H200."]}